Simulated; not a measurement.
{"formula": "Y5PtGa2", "space_group": "Pbam", "property": "orbital make-up of the electronic states", "method": {"name": "r²SCAN, with Löwdin's projections of the states", "program": "our DFT code", "known_error": "In our tests on 61 crystals, our DFT code and VASP agreed within 0.05 eV on a centre and 1 point on a share nine times in ten, but another choice of orbitals often changes a share by 10 to 60% of itself, and typically moves a centre by 0.1 eV, or by 0.3 for an early metal's d and 0.7 for a metal's p."}, "notes": ["Our DFT code projects the states on free atoms' orbitals, made orthogonal by Löwdin's method, and our own script averages over energy, so counts and shares are approximate.", "A shell's centre is the mean energy of the middle 80% of its filled states, over all its element's atoms, and its marks are the means around their 10% and 90% points. Its count includes its share of the bonds, so a formally empty shell has one too.", "Energies are from the Fermi level, and states are counted down to −12 eV, or −17 for Y 4d, Ga 4s and Ga 4p. A shell may have gaps between its marks, so its centre is a mean and needn't be a level. Weight in a distant band can pull a mark far out, and the centre too.", "Densities of states are of both spins, and are converged to about 5%, except beside narrow peaks and in dips. Those at the Fermi level are averaged over about 0.1 eV, so beside a steep edge they take in its tail.", "The rest of the states lies in shells that aren't named, such as most elements' outer s, or in no orbital, as between the atoms. Most metals' empty p shells aren't projected on, so their neighbours' counts and shares take in part of that weight.", "The d shell of Y is wide enough to take in part of the neighbours' states, so its weight in the filled states and at the Fermi level can be too high.", "These states are calculated without spin–orbit coupling, which would split Pt 5d."], "structure": {"cell": {"a": 7.336, "b": 12.278, "c": 4.557}, "sites": [["Y", "2a", 0, 0, 0], ["Y", "4g", 0.1572, 0.2873, 0], ["Y", "4h", 0.183, 0.5814, 0.5], ["Pt", "2c", 0, 0.5, 0], ["Ga", "4h", 0.067, 0.8326, 0.5]], "relaxed_in": "r²SCAN", "starting_structure": "a guess, made by putting other elements into a known structure and scaling its cell"}, "values": {"filled_shells": {"Y 4d": {"electrons_per_atom": 2.0, "centre_eV": -1.74, "lower_mark_eV": -4.9, "upper_mark_eV": -0.3}, "Pt 5d": {"electrons_per_atom": 8.9, "centre_eV": -3.92, "lower_mark_eV": -4.2, "upper_mark_eV": -3.5}, "Ga 4s": {"electrons_per_atom": 1.2, "centre_eV": -6.05, "lower_mark_eV": -6.8, "upper_mark_eV": -4.3}, "Ga 4p": {"electrons_per_atom": 2.6, "centre_eV": -1.39, "lower_mark_eV": -3.0, "upper_mark_eV": -0.3}}, "states_at_the_fermi_level_per_eV_per_atom": 0.64, "mean_states_per_eV_per_atom_in_ranges_from_the_fermi_level": {"−1.5 to 0 eV": 0.81, "−0.3 to 0 eV": 0.75, "0 to 0.3 eV": 0.74, "0 to 1.5 eV": 0.86}, "shares_at_the_fermi_level_percent": {"Y 4d": 66, "Ga 4p": 20, "Pt 5d": 2, "Ga 4s": 1, "the rest": 12}, "states_at_the_fermi_level_per_eV_per_atom_of_its_element": {"Y 4d": 0.67, "Pt 5d": 0.088, "Ga 4s": 0.016, "Ga 4p": 0.5}}, "ground_state": {"method": "r²SCAN", "program": "our DFT code", "energy_above_hull_meV_per_atom": 50, "magnetic_order": "none"}, "notes_on_the_results": {"notes": ["Within 1.5 eV of the Fermi level the density of states, per eV and atom and averaged over about 0.1 eV, is highest (1.09) at +1.00 eV. Within 1.5 eV of the Fermi level it is lowest (0.39) at the lower end of that range."]}, "run_times": {"this_property": ["Our DFT code, r²SCAN single point with density of states (16 atoms, 120 k-points, 810-point k-mesh for the density of states): 95 s on 16 vCPUs (Intel Xeon)."]}}